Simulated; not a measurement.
{"formula": "Pd13In5", "space_group": "C2/m", "property": "orbital make-up of the electronic states", "method": {"name": "r²SCAN, with Löwdin's projections of the states", "program": "our DFT code", "known_error": "In our tests on 61 crystals, our DFT code and VASP agreed within 0.05 eV on a centre and 1 point on a share nine times in ten, but another choice of orbitals often changes a share by 10 to 60% of itself, and typically moves a centre by 0.1 eV, or by 0.3 for an early metal's d and 0.7 for a metal's p."}, "notes": ["Our DFT code projects the states on free atoms' orbitals, made orthogonal by Löwdin's method, and our own script averages over energy, so counts and shares are approximate.", "A shell's centre is the mean energy of the middle 80% of its filled states, over all its element's atoms, and its marks are the means around their 10% and 90% points. Its count includes its share of the bonds, so a formally empty shell has one too.", "Energies are from the Fermi level, and states are counted down to −12 eV, or −17 for In 5s and In 5p. A shell may have gaps between its marks, so its centre is a mean and needn't be a level. Weight in a distant band can pull a mark far out, and the centre too.", "Densities of states are of both spins, and are converged to about 5%, except beside narrow peaks and in dips. Those at the Fermi level are averaged over about 0.1 eV, so beside a steep edge they take in its tail.", "The rest of the states lies in shells that aren't named, such as most elements' outer s, or in no orbital, as between the atoms. Most metals' empty p shells aren't projected on, so their neighbours' counts and shares take in part of that weight.", "These states are calculated without spin–orbit coupling, which would split In 5p."], "values": {"filled_shells": {"Pd 4d": {"electrons_per_atom": 9.4, "centre_eV": -2.64, "lower_mark_eV": -4.4, "upper_mark_eV": -0.9}, "In 5s": {"electrons_per_atom": 1.1, "centre_eV": -6.16, "lower_mark_eV": -8.2, "upper_mark_eV": -1.2}, "In 5p": {"electrons_per_atom": 1.9, "centre_eV": -3.68, "lower_mark_eV": -6.2, "upper_mark_eV": -1.0}}, "states_at_the_fermi_level_per_eV_per_atom": 0.26, "mean_states_per_eV_per_atom_in_ranges_from_the_fermi_level": {"−1.5 to 0 eV": 1.09, "−0.3 to 0 eV": 0.34, "0 to 0.3 eV": 0.27, "0 to 1.5 eV": 0.31}, "shares_at_the_fermi_level_percent": {"Pd 4d": 55, "In 5p": 22, "In 5s": 9, "the rest": 14}, "states_at_the_fermi_level_per_eV_per_atom_of_its_element": {"Pd 4d": 0.2, "In 5s": 0.086, "In 5p": 0.2}}, "structure": {"cell": {"a": 25.55, "b": 4.131, "c": 5.634, "beta": 101.38}, "sites": [["Pd", "2a", 0, 0, 0], ["Pd", "4i", 0.1124, 0, 0.5911], ["Pd", "4i", 0.2178, 0, 0.1045], ["Pd", "4i", 0.224, 0, 0.6041], ["Pd", "4i", 0.3344, 0, 0.6784], ["Pd", "4i", 0.44, 0, 0.1907], ["Pd", "4i", 0.4468, 0, 0.6946], ["In", "2c", 0, 0, 0.5], ["In", "4i", 0.1071, 0, 0.0992], ["In", "4i", 0.3266, 0, 0.1864]], "relaxed_in": "r²SCAN", "starting_structure": "a guess, made by putting other elements into another crystal's structure, and relaxing or resizing it with learned potentials"}, "ground_state": {"method": "r²SCAN", "program": "our DFT code", "energy_above_hull_meV_per_atom": 19, "magnetic_order": "none"}, "notes_on_the_results": {"notes": ["Within 1.5 eV of the Fermi level the density of states, per eV and atom and averaged over about 0.1 eV, is highest (1.69) at −1.35 eV. Within 1.5 eV of the Fermi level it is lowest (0.26) at +0.05 eV."]}, "run_times": {"this_property": ["Our DFT code, r²SCAN single point with density of states (18 atoms, 567 k-points, 3,072-point k-mesh for the density of states): 3.0 min on 16 vCPUs (AMD EPYC)."]}}